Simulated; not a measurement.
{"material": "Fd-3m LiZn(111) on Fm-3m Rb₂SnCl₆(111)", "family": "metals on semiconductors and insulators", "design": {"substrate": "Rb2SnCl6", "film": "LiZn", "fit": 1}, "method": "One abrupt interface between two stoichiometric slabs in vacuum, at 0 K, with the film strained to the substrate. Indices are on the axes of each space group's standard setting. Each crystal was relaxed beforehand in r²SCAN+rVV10 in VASP. The learned potential PET-MAD ranked its faces and endings, and with D3 chose the arrangement, and but for magnetic metals and some other magnets set the film's thinning and inner displacements and each slab's far face, which DFT holds as they are. r²SCAN+rVV10 in our DFT code (PAW, 480 eV, dipole correction) relaxed up to 6 Å on each side of the interface, and the same atoms of each slab alone, for up to three pairs of endings. The values are those of the pair with the highest work of separation less the cost of its two cuts, which is the potential's less what the bare slabs gain in DFT. Band edges are those of the unstrained bulk crystals in HSE06, plus any spin–orbit shift from r²SCAN in VASP, lined up by the atoms' potentials in each slab's middle, and followed to the interface along any field there.", "check_against_measurements": {"summary": "The barriers were compared with published measurements on 249 pairs, whatever face was measured and with a pair's two barriers related by its measured gap, and were 0.45 eV off for electrons and 0.53 for holes (root mean square), with the largest misses on wide gaps. Their differences between two substrates under one metal beat predicting none, though for electrons only narrowly without the gaps of over 5 eV, but those between two metals on one substrate didn't: they were 0.44 eV off against 0.38, though 70% of those measured at 0.2 eV or more had the right sign. The works were compared with those of 62 pairs, mostly from liquid drops on ceramics or glass and then raised by 28% (the median by which the solid metals' calculated surface energies exceed their liquids' measured surface tensions), and were 0.76 J/m² too high on average, most of all on nitrides, SiC and diamond, and their differences were worse than predicting none (1.04 against 0.54 J/m²). The dipole is unchecked. Where two metals' barriers were calculated to differ by 0.65 eV or more, the measured difference was typically a third of that, so a ranking of metals is the calculation's, and may not hold in real contacts. The 25 electron barriers that were calculated at 0.6 eV or less, with 1.5 eV or more for holes, were 0.5 eV too low on average. About a fifth of the library was added after this comparison: most of its magnets, ordered alloys and semimetals, every crystal of over 24 atoms, and those with Pr, Nd or a noble gas. Eleven electron barriers with those metals, seven of them Cr's, were then 0.77 eV off, or 0.43 without Cr on BN, which was 2.2 eV too low. Three more were stopped unfinished.", "properties": {"electron barrier": {"bar": "missed, with an error in a change of substrate of 0.63 eV, against a bar of 0.40 and 1.31 for predicting no change", "least_change_taken_as_resolved": "0.65 eV"}, "hole barrier": {"bar": "missed, with an error in a change of substrate of 0.80 eV, against a bar of 0.40 and 1.71 for predicting no change", "least_change_taken_as_resolved": "0.8 eV"}}, "failed": {"a barrier's change between two metals on one substrate": "an error of 0.44 eV, against a bar of 0.40 and 0.38 for predicting no change", "work of separation": "an error in a change of 1.04 J/m², against a bar of 0.45 and 0.54 for predicting no change"}}, "known_limit": "Against measurements of liquid metals on crystals with a gap, this method's works of separation did worse than predicting no change. They are those of ideal, clean faces, and can be many times the measured ones, above all on diamond, SiC and nitrides. Our DFT code often warns that a k-mesh, which is shifted off Γ, lacks the crystal's symmetry. For 107 bulk crystals with that warning, the HSE06 gaps were within 0.1 eV of VASP's. Its effect on the slabs is untested.", "warnings": ["Nothing tests how far the two crystals would react in time, or whether this interface could be grown. Other faces, endings or oxygen contents can give very different values."], "caution": "Some of these results are doubtful; see the notes after them.", "substrate": {"formula": "Rb2SnCl6", "space_group": "Fm-3m", "lattice_lengths_A": [10.023, 10.023, 10.023], "face": "(111)", "cells_in_the_ending": 1, "outer_planes_before_relaxing": "RbCl₃, Sn at 1.4 Å, RbCl₃ at 2.9 Å", "on_the_relaxed_bare_face": "each element's outermost atom lies at a depth of 0.0 Å for Cl, 0.2 Å for Rb and 1.4 Å for Sn", "hse06_gap_eV": 3.78, "r2scan_rvv10_gap_without_spin_orbit_coupling_eV": 2.93, "spin_orbit_coupling_included": true, "bare_ionisation_energy_eV": 7.71, "bare_electron_affinity_eV": 3.94}, "film": {"formula": "LiZn", "space_group": "Fd-3m", "lattice_lengths_A": [6.076, 6.076, 6.076], "face": "(111)", "cells_in_the_ending": 1, "outer_planes_before_relaxing": "Li, Zn at 0.9 Å, Zn at 1.8 Å, Li at 2.6 Å", "on_the_relaxed_bare_face": "each element's outermost atom lies at a depth of 0.0 Å for Li and 1.2 Å for Zn", "note": "The lattice lengths are the unstrained crystal's, and the bare levels the strained film's.", "bare_work_function_eV": 2.85}, "fit": "3 cells of LiZn(111) on 1 of Rb₂SnCl₆(111), with [11-2] along [10-1], in 43.5 Å² and 84 atoms; the film is strained by −4.8% and −4.8% in the plane and +1.8% along its normal", "values": {"electron_barrier_eV": -0.48, "hole_barrier_eV": 4.26, "work_of_separation_J_per_m2": 1.47, "shortest_distance_across_A": 2.52, "interface_dipole_eV": -0.6}, "standard_errors": {"electron_barrier_eV": 0.48, "hole_barrier_eV": 0.48, "interface_dipole_eV": 0.48}, "definitions": {"electron_barrier_eV": "The substrate's conduction edge less the Fermi level.", "hole_barrier_eV": "The Fermi level less the substrate's valence edge.", "work_of_separation_J_per_m2": "The energy to part the interface into two relaxed slabs, with the film still strained.", "shortest_distance_across_A": "The shortest distance between an atom of the substrate and one of the film.", "interface_dipole_eV": "How far joining raises the film's levels against the substrate's, from where a common vacuum level puts them.", "standard_errors": "Rough allowances for tied endings, a field in a slab, charge in r²SCAN's bands or a semimetal's gap on the k-mesh. They aren't statistical, and leave out the method's own error."}, "search": ["the learned potential PET-MAD, with D3's dispersion, relaxed 32 placings, and has a work of separation of 1.78 J/m² for this one", "Rb₂SnCl₆ ends, before relaxing and in one cell of its face, in RbCl₃, Sn at 1.4 Å, RbCl₃ at 2.9 Å", "LiZn ends, before relaxing and in one cell of its face, in Li, Zn at 0.9 Å, Zn at 1.8 Å, Li at 2.6 Å"], "other_endings": [], "bonding": "shortest distance across 2.52 Å (Li–Cl, the film's atom first); contacts within 1.17 times their covalent radii and 0.7 Å of both atoms' shortest: Li–Cl 20.7 per nm² at 2.52–2.58 Å", "structure": {"cell_A": [[7.087, 0.0, 0.0], [-3.544, 6.138, 0.0], [0.0, 0.0, 50.4]], "symbols": "Rb Cl Cl Cl Sn Cl Cl Cl Rb Rb Cl Cl Cl Sn Cl Cl Cl Rb Rb Cl Cl Cl Sn Cl Cl Cl Rb Rb Cl Cl Cl Sn Cl Cl Cl Rb Li Zn Zn Li Li Zn Zn Li Li Zn Zn Li Li Zn Zn Li Li Zn Zn Li Li Zn Zn Li Li Zn Zn Li Li Zn Zn Li Li Zn Zn Li Li Zn Zn Li Li Zn Zn Li Li Zn Zn Li", "substrate_atoms": 36, "positions_from_the_learned_potential_A": [[-0.0, 4.09, 6.71], [5.34, 1.0, 6.54], [3.54, 4.13, 6.54], [1.74, 1.01, 6.54], [-3.54, 6.14, 7.92], [-1.83, 5.15, 9.37], [-0.0, 1.98, 9.37], [1.83, 5.14, 9.36], [3.54, 2.05, 9.44], [0.0, 0.0, 12.31], [1.82, 3.04, 12.35], [3.54, 0.05, 12.35], [5.27, 3.04, 12.35], [3.54, 2.05, 13.76], [5.27, 1.05, 15.17], [3.54, 4.04, 15.17], [1.82, 1.05, 15.17], [0.0, 4.09, 15.2], [3.54, 2.05, 18.1], [-1.73, 5.09, 18.13], [0.0, 2.1, 18.13], [1.73, 5.09, 18.13], [0.0, 4.09, 19.54], [1.73, 3.09, 20.95], [0.0, 6.09, 20.95], [-1.73, 3.09, 20.95], [0.0, 0.0, 20.99], [-0.01, 4.09, 23.54], [5.35, 1.06, 24.26], [3.47, 4.1, 24.24], [1.75, 0.94, 24.21], [3.53, 6.13, 25.7], [4.68, 4.02, 28.92], [1.18, 2.02, 28.93], [1.13, 6.13, 28.91], [3.49, 2.02, 26.68], [-1.21, 6.09, 43.86], [3.51, 6.08, 42.65], [4.7, 4.04, 42.07], [-1.21, 6.08, 41.07], [3.52, 6.08, 40.12], [4.7, 4.04, 39.34], [-1.21, 6.08, 38.43], [3.52, 6.08, 37.53], [4.7, 4.04, 36.67], [-1.21, 6.08, 35.77], [3.52, 6.08, 34.88], [4.7, 4.03, 34.07], [-1.22, 6.07, 33.04], [3.52, 6.08, 32.26], [4.68, 4.02, 31.56], [2.3, 4.1, 29.86], [5.87, 1.99, 43.86], [3.51, 1.99, 42.65], [1.15, 6.08, 42.07], [5.88, 1.99, 41.07], [3.52, 1.99, 40.12], [1.15, 6.08, 39.34], [5.88, 1.99, 38.43], [3.52, 1.99, 37.53], [1.15, 6.08, 36.67], [5.88, 1.99, 35.77], [3.51, 1.99, 34.9], [1.15, 6.09, 34.08], [5.89, 1.99, 33.04], [3.52, 1.99, 32.31], [1.14, 6.1, 31.57], [-1.22, 6.05, 29.87], [2.33, 4.04, 43.86], [-0.03, 4.04, 42.65], [1.15, 1.99, 42.07], [2.34, 4.04, 41.07], [-0.03, 4.04, 40.12], [1.15, 1.99, 39.34], [2.33, 4.04, 38.43], [-0.03, 4.04, 37.53], [1.15, 1.99, 36.67], [2.33, 4.04, 35.77], [-0.03, 4.04, 34.88], [1.16, 1.99, 34.07], [2.33, 4.04, 33.04], [-0.03, 4.04, 32.26], [1.17, 1.99, 31.56], [5.92, 2.0, 29.86]], "relaxed_positions_A": [[-0.0, 4.09, 6.71], [5.34, 1.0, 6.54], [3.54, 4.13, 6.54], [1.74, 1.01, 6.54], [-3.54, 6.14, 7.92], [-1.83, 5.15, 9.37], [-0.0, 1.98, 9.37], [1.83, 5.14, 9.36], [3.54, 2.05, 9.44], [0.0, 0.0, 12.31], [1.82, 3.04, 12.35], [3.54, 0.05, 12.35], [5.27, 3.04, 12.35], [3.54, 2.05, 13.76], [5.27, 1.05, 15.17], [3.54, 4.04, 15.17], [1.82, 1.05, 15.17], [0.0, 4.09, 15.2], [3.54, 2.05, 18.1], [-1.73, 5.09, 18.13], [0.0, 2.1, 18.13], [1.73, 5.09, 18.13], [0.0, 4.09, 19.54], [1.73, 3.09, 20.95], [0.0, 6.09, 20.95], [-1.73, 3.09, 20.95], [0.0, 0.0, 20.99], [-0.01, 4.08, 23.56], [5.36, 1.06, 24.25], [3.45, 4.11, 24.24], [1.76, 0.93, 24.21], [3.53, 6.12, 25.71], [4.7, 4.03, 28.87], [1.15, 2.01, 28.87], [1.14, 6.09, 28.85], [3.51, 2.02, 26.69], [-1.21, 6.09, 43.88], [3.51, 6.09, 42.66], [4.7, 4.04, 42.08], [-1.21, 6.09, 41.08], [3.52, 6.09, 40.13], [4.7, 4.04, 39.36], [-1.21, 6.09, 38.45], [3.52, 6.09, 37.55], [4.7, 4.04, 36.68], [-1.21, 6.09, 35.78], [3.52, 6.08, 34.9], [4.7, 4.04, 34.08], [-1.21, 6.08, 33.02], [3.51, 6.09, 32.26], [4.7, 4.04, 31.57], [2.31, 4.09, 29.83], [5.87, 2.0, 43.88], [3.51, 1.99, 42.66], [1.15, 6.09, 42.08], [5.88, 1.99, 41.08], [3.52, 2.0, 40.13], [1.15, 6.09, 39.36], [5.88, 1.99, 38.45], [3.52, 1.99, 37.55], [1.15, 6.09, 36.68], [5.88, 1.99, 35.78], [3.51, 1.99, 34.92], [1.15, 6.09, 34.09], [5.89, 2.0, 33.02], [3.52, 1.99, 32.3], [1.15, 6.1, 31.57], [-1.22, 6.05, 29.83], [2.33, 4.04, 43.88], [-0.03, 4.04, 42.66], [1.15, 1.99, 42.08], [2.34, 4.04, 41.08], [-0.03, 4.04, 40.13], [1.15, 1.99, 39.36], [2.33, 4.04, 38.45], [-0.03, 4.04, 37.55], [1.15, 1.99, 36.68], [2.34, 4.04, 35.78], [-0.03, 4.04, 34.9], [1.16, 2.0, 34.08], [2.33, 4.05, 33.02], [-0.03, 4.04, 32.26], [1.17, 2.0, 31.57], [5.92, 2.0, 29.83]], "largest_force_eV_per_A": 0.02}, "notes_on_the_results": {"warnings": ["The Fermi level has reached r²SCAN's own conduction band, whose carriers hold it back, so the barriers are less sure. The edges are read just behind the relaxed atoms.", "A negative barrier's size isn't reliable, since the edges were corrected after the charge had settled, and the k-mesh misses the band's extremum. It means that there is little or no barrier, and that the other is about the gap.", "The joined cell has rearranged, moving an atom of Cl in Rb₂SnCl₆ by 2.5 Å, and another search could end elsewhere.", "The crystals have begun to react or mix, and the values include that. These atoms have lost at least half of their shortest bonds to their own crystal, and are bonded to the other: 3 Cl of Rb₂SnCl₆ (from Sn to Li)."]}, "run_times": ["structure search with the learned potential PET-MAD and D3 (84 atoms): 157 s on 16 vCPUs (AMD EPYC).", "r²SCAN+rVV10 potentials and edges of a bulk crystal in our DFT code (9 atoms): 10 s on 16 vCPUs (AMD EPYC).", "HSE06 band edges of a bulk crystal in our DFT code (9 atoms): 7 s on 16 vCPUs (AMD EPYC).", "r²SCAN+rVV10 relaxation of a slab in our DFT code, 3 runs (36 to 84 atoms): 58 to 164 s each on 16 vCPUs (AMD EPYC, Intel Xeon).", "r²SCAN+rVV10 single point of a slab in our DFT code, 3 runs (36 to 84 atoms): 38 to 323 s each on 16 vCPUs (AMD EPYC, Intel Xeon)."]}